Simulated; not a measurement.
{"formula": "Fr3BAs2", "space_group": "C2/c", "property": "orbital make-up of the electronic states", "method": {"name": "r²SCAN+rVV10, with Löwdin's projections of the states", "program": "our DFT code", "known_error": "In our tests on 61 crystals, our DFT code and VASP agreed within 0.05 eV on a centre and 1 point on a share nine times in ten, but another choice of orbitals often changes a share by 10 to 60% of itself, and typically moves a centre by 0.1 eV, or by 0.3 for an early metal's d and 0.7 for a metal's p."}, "notes": ["Our DFT code projects the states on free atoms' orbitals, made orthogonal by Löwdin's method, and our own script averages over energy, so counts and shares are approximate.", "A shell's centre is the mean energy of the middle 80% of its filled states, over all its element's atoms, and its marks are the means around their 10% and 90% points. Its count includes its share of the bonds, so a formally empty shell has one too.", "Energies are from the valence-band top, and states are counted down to −17 eV. A shell may have gaps between its marks, so its centre is a mean and needn't be a level. Weight in a distant band can pull a mark far out, and the centre too.", "The shares of the highest filled and the lowest empty state are means over any states that are degenerate with them. Those within 0.3 eV can differ, since a flatter band nearby can outweigh that state.", "The values leave out spin–orbit coupling.", "The remaining notes are on the crystal's structure and ground state.", "Nearly all the compounds of Fr from which the hull is built are copies of like elements' compounds, so a missing competing phase is likelier than usual.", "The gap in r²SCAN+rVV10 is typically 20 to 30% too narrow, by our tests."], "caution": "Some of these results are doubtful; see the notes after them.", "structure": {"cell": {"a": 10.145, "b": 9.964, "c": 10.156, "beta": 109.69}, "sites": [["Fr", "4e", 0, 0.1595, 0.25], ["Fr", "8f", 0.1998, 0.4486, 0.9818], ["B", "4e", 0, 0.7904, 0.25], ["As", "8f", 0.1221, 0.2123, 0.6472]], "relaxed_in": "r²SCAN+rVV10", "starting_structure": "a guess, made by putting other elements into another crystal's structure, with its cell estimated from like compounds, by learned potentials and a fit to DFT's volumes"}, "values": {"filled_shells": {"B 2p": {"electrons_per_atom": 2.5, "centre_eV": null, "lower_mark_eV": null, "upper_mark_eV": -1.5}, "As 4s": {"electrons_per_atom": 1.6, "centre_eV": -9.48, "lower_mark_eV": -11.1, "upper_mark_eV": -3.8}, "As 4p": {"electrons_per_atom": 4.1, "centre_eV": -1.37, "lower_mark_eV": -4.4, "upper_mark_eV": -0.1}}, "shares_within_0.3_eV_of_the_valence_band_top_percent": {"As 4p": 91, "the rest": 9}, "shares_within_0.3_eV_of_the_conduction_band_bottom_percent": {"As 4s": 14, "B 2p": 3, "As 4p": 2, "the rest": 81}, "shares_of_the_highest_filled_state_percent": {"As 4p": 93, "the rest": 7}, "shares_of_the_lowest_empty_state_percent": {"As 4s": 17, "As 4p": 1, "the rest": 82}}, "ground_state": {"method": "r²SCAN+rVV10", "program": "our DFT code", "energy_above_hull_meV_per_atom": 0, "magnetic_order": "none"}, "notes_on_the_results": {"notes": ["Part of B 2p lies far down, among the s bands, which pull its lower mark down to −10.1 eV, and can pull its centre too, which comes out at −3.48 eV, so neither is given as a value.", "The rest of the states lies in shells that aren't named, such as most elements' outer s, or in no orbital, as between the atoms. At the conduction-band bottom it is so large that the named shells are a poor description. Most metals' empty p shells aren't projected on, so their neighbours' counts and shares take in part of that weight."]}, "run_times": {"this_property": ["Our DFT code, r²SCAN+rVV10 single point with density of states (12 atoms, 48 k-points, 384-point k-mesh for the density of states): 56 s on 16 vCPUs (Intel Xeon)."]}}